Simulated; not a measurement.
{"formula": "Sc2SiO4(CO3)", "space_group": "P-1", "property": "Bader charges", "method": {"name": "r²SCAN, with Bader's analysis of the density", "program": "our DFT code", "known_error": "In our tests on over 100 crystals, our DFT code's and VASP's mean charges of an element differed by 0.01 e in the median, and by about 0.3 e at most, in perchlorates, where our DFT code's match a calculation with all the electrons."}, "notes": ["Sites are numbered by element in the order of the structure's list, and are given only where an element's atoms differ by 0.05 e or more.", "A Bader charge is not an oxidation state: in a salt it's usually smaller, and in an alloy it also counts how the atoms share the space.", "Our own script averages the atoms' charges, and gives any maximum of the density on a bond between two like atoms of a non-metal or metalloid to those atoms.", "The remaining notes are on the crystal's structure and ground state.", "The gap in r²SCAN is typically 20 to 30% too narrow, by our tests."], "values": {"mean_charges_e": {"Sc": 2.18, "Si": 3.32, "C": 2.41, "O": -1.44}, "charges_of_unlike_sites_e": {"O1": -1.53, "O2": -1.31, "O3": -1.55, "O4": -1.31, "O5": -1.55, "O6": -1.54, "O7": -1.31}, "mean_basin_volumes_Å3": {"Sc": 8.5, "Si": 2.8, "C": 2.6, "O": 12.7}}, "structure": {"cell": {"a": 6.194, "b": 6.33, "c": 6.38, "alpha": 94.26, "beta": 94.84, "gamma": 116.1}, "sites": [["Sc", "2i", 0.25, 0.3091, 0.0831], ["Sc", "2i", 0.2506, 0.8229, 0.3289], ["Si", "2i", 0.2321, 0.751, 0.8388], ["C", "2i", 0.3012, 0.2645, 0.5798], ["O", "2i", 0.0406, 0.4599, 0.2325], ["O", "2i", 0.1461, 0.2491, 0.7033], ["O", "2i", 0.1722, 0.913, 0.019], ["O", "2i", 0.2314, 0.1663, 0.3838], ["O", "2i", 0.358, 0.9003, 0.652], ["O", "2i", 0.4042, 0.6497, 0.9541], ["O", "2i", 0.4726, 0.6296, 0.3529]], "relaxed_in": "r²SCAN", "starting_structure": "a guess, made by putting other elements into another crystal's structure, and relaxing or resizing it with learned potentials"}, "ground_state": {"method": "r²SCAN", "program": "our DFT code", "energy_above_hull_meV_per_atom": 4, "magnetic_order": "none"}, "run_times": {"this_property": ["Our DFT code, r²SCAN single point with Bader charges (22 atoms, 210 k-points): 14 s on 16 vCPUs (AMD EPYC)."]}}